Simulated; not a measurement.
{"formula": "YGeF7", "space_group": "P2_1", "property": "lattice thermal conductivity", "of": {"temperature_K": 300}, "method": {"name": "the phonons' Boltzmann equation with three-phonon, four-phonon and isotope scattering, and wave-like tunnelling between branches, on forces from r²SCAN", "program": "The DFT code, phono3py 4.13 and FourPhonon 1.3, with our own scripts for the force constants", "known_error": "In our test of r²SCAN near 300 K on 44 crystals that are bonded in three dimensions, it lay typically 13% above single crystals' measured values and 50% above polycrystals', and one in ten was off by a factor of 2."}, "notes": ["The crystal is taken as perfectly ordered, and any mixing of its elements on one kind of site, as in a solid solution, would usually lower the conductivity, and greatly if their masses differ widely.", "The conductivity is a mean over directions, for the perfect lattice as it is at 0 K, whether or not that survives to this temperature.", "The force constants were fitted to the forces in 142 randomly displaced supercells, with Born charges found by perturbation theory with r²SCAN.", "The strongest bonds set the cubic forces' share, which says little of a loosely held atom.", "The carriers' medians are weighted by the heat that each mode carries, and that of the free path needn't be the product of the other two. These medians follow whichever modes still carry the heat, so more scattering can raise them.", "Branches are counted from the lowest at each wavevector.", "The phonons' mesh has 405 wavevectors, and a listed mode's share of the heat is that of all its equivalent wavevectors together. The modes nearest Γ also stand for the longer waves that the mesh misses, so their shares, and those of the lowest frequencies, depend on the mesh. The four-phonon rates are sampled at random, so the lifetime and share of a mode that is scattered mostly that way can be far off.", "Tunnelling between branches is in the conductivity, and is left out of the shares of the heat and of the medians.", "An element's sites are numbered in the order in which the structure lists them.", "Wavevectors q are in the reciprocal axes of the conventional cell.", "The remaining notes are on the crystal's structure and ground state.", "The gap of a halide in r²SCAN is typically 25 to 35% too narrow, by our tests."], "caution": "Some of these results are doubtful; see the notes after them.", "structure": {"cell": {"a": 5.806, "b": 5.371, "c": 7.852, "beta": 101.95}, "sites": [["Y", "2a", 0.1629, 0, 0.1879], ["Ge", "2a", 0.3075, 0.0146, 0.7216], ["F", "2a", 0.076, 0.6618, 0.0301], ["F", "2a", 0.0644, 0.8047, 0.7106], ["F", "2a", 0.1122, 0.2795, 0.7065], ["F", "2a", 0.262, 0.0053, 0.4893], ["F", "2a", 0.3616, 0.0275, 0.9551], ["F", "2a", 0.4806, 0.2643, 0.2628], ["F", "2a", 0.4574, 0.7319, 0.2781]], "relaxed_in": "r²SCAN", "starting_structure": "a guess, made by putting other elements into another crystal's structure, and relaxing or resizing it with learned potentials"}, "values": {"conductivity_W_per_m_K": 1.7, "conductivity_by_axis_W_per_m_K": {"a": 1.4, "b": 2.2, "c": 1.3}, "principal_conductivities_W_per_m_K": [1.2, 1.5, 2.2], "isotopically_pure_conductivity_W_per_m_K": 1.7, "conductivity_in_100_nm_grains_W_per_m_K": 1.5, "conductivity_by_axis_within_one_100_nm_grain_W_per_m_K": {"a": 1.4, "b": 2.0, "c": 1.2}, "frequency_below_which_heat_is_carried_in_100_nm_grains_cm-1": {"50%": 78, "90%": 335}, "percent_of_heat_by_the_lowest_three_branches_in_100_nm_grains": 47, "lattice_thermal_diffusivity_mm2_per_s": 0.66, "isochoric_heat_capacity_MJ_per_m3_K": 2.53, "heat_carriers": {"median_free_path_nm": 4.4, "median_speed_km_per_s": 2.4, "median_lifetime_ps": 1.8, "percent_of_heat_capacity_that_carries_half_the_heat": 2.1}, "frequency_below_which_heat_is_carried_cm-1": {"50%": 72, "90%": 300}, "percent_of_heat_by_frequency_cm-1": {"0 to 100": 70, "100 to 200": 15, "200 to 300": 5, "300 to 400": 3, "400 to 500": 1, "500 to 600": 3, "over 600": 2}, "percent_of_heat_by_branch": {"1": 27, "2": 15, "3": 9, "4": 7, "5": 11, "6": 3, "7 to 54": 28}, "modes_that_carry_the_most_heat": [{"branch": 1, "at": "q = (0, 1/9, 0)", "equivalent_wavevectors": 2, "frequency_cm-1": 21, "speed_km_per_s": 3.0, "lifetime_ps": 42, "percent_of_heat": 4.7}, {"branch": 2, "at": "q = (0, 0, 1/5)", "equivalent_wavevectors": 2, "frequency_cm-1": 26, "speed_km_per_s": 2.8, "lifetime_ps": 24, "percent_of_heat": 3.1}, {"branch": 1, "at": "q = (1/9, 1/9, −1/5)", "equivalent_wavevectors": 4, "frequency_cm-1": 29, "speed_km_per_s": 2.9, "lifetime_ps": 8.0, "percent_of_heat": 1.5}, {"branch": 1, "at": "q = (1/9, 2/9, 0)", "equivalent_wavevectors": 4, "frequency_cm-1": 38, "speed_km_per_s": 4.0, "lifetime_ps": 5.3, "percent_of_heat": 1.5}, {"branch": 2, "at": "q = (0, 1/9, 1/5)", "equivalent_wavevectors": 4, "frequency_cm-1": 41, "speed_km_per_s": 4.1, "lifetime_ps": 3.6, "percent_of_heat": 1.4}, {"branch": 5, "at": "q = (0, 1/9, 1/5)", "equivalent_wavevectors": 4, "frequency_cm-1": 59, "speed_km_per_s": 4.7, "lifetime_ps": 2.7, "percent_of_heat": 1.4}, {"branch": 1, "at": "q = (1/9, 2/9, −1/5)", "equivalent_wavevectors": 4, "frequency_cm-1": 48, "speed_km_per_s": 3.8, "lifetime_ps": 5.1, "percent_of_heat": 1.2}, {"branch": 1, "at": "q = (0, 1/9, 1/5)", "equivalent_wavevectors": 4, "frequency_cm-1": 31, "speed_km_per_s": 3.2, "lifetime_ps": 5.0, "percent_of_heat": 1.2}], "heat_capacity_weighted_anharmonic_linewidth_percent_of_frequency": 3.6, "cubic_forces_at_classical_thermal_displacements_percent_of_harmonic": 16, "four_phonon_percent_of_heat_carrying_phonons_scattering": 25, "tunnelling_percent_of_conductivity": 25}, "ground_state": {"method": "r²SCAN", "program": "dft", "energy_above_hull_meV_per_atom": 11, "magnetic_order": "none"}, "notes_on_the_results": {"notes": ["The direction of the lowest principal value lies 23° from c.", "The conductivity would be 43% higher without four-phonon scattering, and 3% lower in the relaxation-time approximation.", "Our own correction for the longest sound waves, which phono3py's mesh samples poorly, gives 7% of the conductivity.", "The grains' walls are taken to scatter every phonon. The conductivity in grains includes 0.41 W/(m K) of tunnelling, which was calculated again with the walls' scattering added to the modes' widths. The values by axis within one grain include tunnelling.", "Tunnelling isn't calculated again for the mean values without four-phonon scattering and with one isotope of each element, but is held at 0.41 W/(m K).", "By the fitted force constants, the lowest optical mode at Γ is 43 cm⁻¹, with 98% of its kinetic energy on F (25% on F6 and 23% on F7); and the lowest mode of the waves that double the cell, at q = (0, 0, 1/2), is 39 cm⁻¹, with 89% of its kinetic energy on F (26% on F6 and 26% on F2). Under 40 cm⁻¹ the fit can be off by tens of cm⁻¹, and can hide a weak instability. A mode can be low because its atoms are heavy, so these shares needn't show which atom is held most loosely.", "A separate calculation of its harmonic spectrum, by frozen waves, found no imaginary mode at its own wavevectors.", "The remaining notes are on the crystal's structure and ground state.", "The crystal lies 11 meV per atom above another structure of this formula, one built by analogy with a form of YPtF₇, in space group P2_1/c."]}, "run_times": {"this_property": ["Drawing of randomly displaced supercells: 5 s on 4 vCPUs (Intel Xeon).", "r²SCAN single point, 40 runs: from 17 s (54 atoms, 4 k-points) to 26 s (90 atoms, 2 k-points) on 4 vCPUs (Intel Xeon), summing to 14 min.", "r²SCAN single point, 106 runs: from 6 s (54 atoms, 2×2×2 k-mesh) to 33 s (90 atoms, 6 k-points) on 16 vCPUs (Intel Xeon), summing to 23 min.", "r²SCAN DFPT permittivity and Born charges with their ground state (18 atoms, 36 k-points, further k-points of its own for the field's response): 16 s on 16 vCPUs (Intel Xeon).", "phono3py and FourPhonon, phonon Boltzmann transport with three-phonon scattering and randomly sampled four-phonon processes, after a fit of force constants to given forces (18 atoms, 405 three-phonon q-points): 10 min on 16 vCPUs (AMD EPYC).", "Together these used 9.8 vCPU-hours."]}}